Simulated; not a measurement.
{"material": "Fm-3m Pt(111) on Fm-3m GeTe(111)", "family": "metals on semiconductors and insulators", "design": {"substrate": "GeTe Fm-3m", "film": "Pt", "fit": 1}, "method": "One abrupt interface between two stoichiometric slabs in vacuum, at 0 K, with the film strained to the substrate. Indices are on the axes of each space group's standard setting. Each crystal was relaxed beforehand in r²SCAN+rVV10 in VASP. The learned potential PET-MAD ranked its faces and endings, and with D3 chose the arrangement, and but for magnetic metals and some other magnets set the film's thinning and inner displacements and each slab's far face, which DFT holds as they are. r²SCAN+rVV10 in our DFT code (PAW, 480 eV, dipole correction) relaxed up to 6 Å on each side of the interface, and the same atoms of each slab alone, for up to three pairs of endings. The values are those of the pair with the highest work of separation less the cost of its two cuts, which is the potential's less what the bare slabs gain in DFT. Band edges are those of the unstrained bulk crystals in HSE06, plus any spin–orbit shift from r²SCAN in VASP, lined up by the atoms' potentials in each slab's middle, and followed to the interface along any field there.", "check_against_measurements": {"summary": "The barriers were compared with published measurements on 249 pairs, whatever face was measured and with a pair's two barriers related by its measured gap, and were 0.45 eV off for electrons and 0.53 for holes (root mean square), with the largest misses on wide gaps. Their differences between two substrates under one metal beat predicting none, though for electrons only narrowly without the gaps of over 5 eV, but those between two metals on one substrate didn't: they were 0.44 eV off against 0.38, though 70% of those measured at 0.2 eV or more had the right sign. The works were compared with those of 62 pairs, mostly from liquid drops on ceramics or glass and then raised by 28% (the median by which the solid metals' calculated surface energies exceed their liquids' measured surface tensions), and were 0.76 J/m² too high on average, most of all on nitrides, SiC and diamond, and their differences were worse than predicting none (1.04 against 0.54 J/m²). The dipole is unchecked. Where two metals' barriers were calculated to differ by 0.65 eV or more, the measured difference was typically a third of that, so a ranking of metals is the calculation's, and may not hold in real contacts. The 25 electron barriers that were calculated at 0.6 eV or less, with 1.5 eV or more for holes, were 0.5 eV too low on average. About a fifth of the library was added after this comparison: most of its magnets, ordered alloys and semimetals, every crystal of over 24 atoms, and those with Pr, Nd or a noble gas. Eleven electron barriers with those metals, seven of them Cr's, were then 0.77 eV off, or 0.43 without Cr on BN, which was 2.2 eV too low. Three more were stopped unfinished.", "properties": {"electron barrier": {"bar": "missed, with an error in a change of substrate of 0.63 eV, against a bar of 0.40 and 1.31 for predicting no change", "least_change_taken_as_resolved": "0.65 eV"}, "hole barrier": {"bar": "missed, with an error in a change of substrate of 0.80 eV, against a bar of 0.40 and 1.71 for predicting no change", "least_change_taken_as_resolved": "0.8 eV"}}, "failed": {"a barrier's change between two metals on one substrate": "an error of 0.44 eV, against a bar of 0.40 and 0.38 for predicting no change", "work of separation": "an error in a change of 1.04 J/m², against a bar of 0.45 and 0.54 for predicting no change"}}, "known_limit": "Against measurements of liquid metals on crystals with a gap, this method's works of separation did worse than predicting no change. They are those of ideal, clean faces, and can be many times the measured ones, above all on diamond, SiC and nitrides. Our DFT code often warns that a k-mesh, which is shifted off Γ, lacks the crystal's symmetry. For 107 bulk crystals with that warning, the HSE06 gaps were within 0.1 eV of VASP's. Its effect on the slabs is untested.", "warnings": ["Spin–orbit coupling may close or invert GeTe's gap, which these edges don't allow for, so they may be out by a few tenths of an eV.", "Nothing tests how far the two crystals would react in time, or whether this interface could be grown. Other faces, endings or oxygen contents can give very different values."], "caution": "Some of these results are doubtful; see the notes after them.", "substrate": {"formula": "GeTe", "space_group": "Fm-3m", "lattice_lengths_A": [5.945, 5.945, 5.945], "face": "(111)", "cells_in_the_ending": 2, "outer_planes_before_relaxing": "Ge, Te₂ at 1.7 Å", "on_the_relaxed_bare_face": "each element's outermost atom lies at a depth of 0.0 Å for Ge and 1.3 Å for Te", "hse06_gap_eV": 0.28, "r2scan_rvv10_gap_without_spin_orbit_coupling_eV": 0.12, "spin_orbit_coupling_included": true, "bare_ionisation_energy_eV": 4.43, "bare_electron_affinity_eV": 4.15}, "film": {"formula": "Pt", "space_group": "Fm-3m", "lattice_lengths_A": [3.935, 3.935, 3.935], "face": "(111)", "cells_in_the_ending": 1, "outer_planes_before_relaxing": "Pt, Pt at 2.3 Å", "note": "The lattice lengths are the unstrained crystal's, and the bare levels the strained film's.", "bare_work_function_eV": 5.84}, "fit": "9 cells of Pt(111) on 4 of GeTe(111), with [1-10] along [01-1], in 61.2 Å² and 110 atoms; the film is strained by +0.7% and +0.7% in the plane and −0.8% along its normal", "values": {"electron_barrier_eV": 0.33, "hole_barrier_eV": -0.05, "work_of_separation_J_per_m2": 1.96, "shortest_distance_across_A": 2.4, "interface_dipole_eV": 1.36}, "standard_errors": {"electron_barrier_eV": 0.2, "hole_barrier_eV": 0.2, "interface_dipole_eV": 0.2}, "definitions": {"electron_barrier_eV": "The substrate's conduction edge less the Fermi level.", "hole_barrier_eV": "The Fermi level less the substrate's valence edge.", "work_of_separation_J_per_m2": "The energy to part the interface into two relaxed slabs, with the film still strained.", "shortest_distance_across_A": "The shortest distance between an atom of the substrate and one of the film.", "interface_dipole_eV": "How far joining raises the film's levels against the substrate's, from where a common vacuum level puts them.", "standard_errors": "Rough allowances for tied endings, a field in a slab, charge in r²SCAN's bands or a semimetal's gap on the k-mesh. They aren't statistical, and leave out the method's own error."}, "search": ["the learned potential PET-MAD, with D3's dispersion, relaxed 32 placings, and has a work of separation of 1.97 J/m² for this one", "GeTe(111) is made neutral by a partly filled outer plane, and ends, before relaxing and in 2 cells of its face, in Ge, Te₂ at 1.7 Å"], "other_endings": [], "bonding": "shortest distance across 2.40 Å (Pt–Ge, the film's atom first); contacts within 1.17 times their covalent radii and 0.7 Å of both atoms' shortest: Pt–Ge 9.8 per nm² at 2.40–2.46 Å, Pt–Te 6.5 per nm² at 2.63–2.72 Å", "structure": {"cell_A": [[4.204, 7.281, 0.0], [-8.407, 0.0, 0.0], [0.0, 0.0, 50.4]], "symbols": "Ge Te Te Ge Ge Te Te Ge Ge Te Te Ge Ge Te Te Ge Ge Te Te Ge Ge Te Te Ge Ge Te Te Ge Ge Te Te Ge Ge Te Te Ge Ge Te Te Ge Ge Te Te Ge Ge Te Te Ge Ge Te Te Ge Ge Te Te Ge Pt Pt Pt Pt Pt Pt Pt Pt Pt Pt Pt Pt Pt Pt Pt Pt Pt Pt Pt Pt Pt Pt Pt Pt Pt Pt Pt Pt Pt Pt Pt Pt Pt Pt Pt Pt Pt Pt Pt Pt Pt Pt Pt Pt Pt Pt Pt Pt Pt Pt Pt Pt Pt Pt", "substrate_atoms": 56, "positions_from_the_learned_potential_A": [[-2.09, 6.06, 6.88], [-4.19, 4.82, 8.25], [-2.1, 1.15, 8.27], [0.01, 0.04, 9.81], [-2.1, 3.71, 10.32], [-2.1, 6.01, 11.88], [-4.2, 2.41, 11.79], [-2.1, 1.21, 13.56], [-0.0, 4.85, 13.56], [-4.2, 7.28, 15.27], [-2.1, 3.64, 15.27], [-4.2, 2.43, 16.99], [-2.1, 6.07, 16.99], [-2.1, 1.21, 18.71], [-0.0, 4.85, 18.71], [-2.1, 3.64, 20.42], [4.2, 7.28, 20.42], [-4.2, 2.43, 22.14], [-2.1, 6.07, 22.14], [-4.2, 4.85, 23.85], [-2.1, 1.21, 23.85], [-2.12, 3.68, 25.51], [-4.2, 7.28, 25.47], [-2.11, 6.15, 27.15], [-4.25, 2.5, 27.46], [-4.2, 4.97, 28.74], [-2.07, 1.41, 30.08], [-2.08, 4.97, 30.53], [2.12, 6.06, 6.88], [0.01, 4.82, 8.25], [-6.3, 1.15, 8.27], [-4.2, 0.04, 9.81], [2.11, 3.71, 10.32], [2.1, 6.01, 11.88], [0.0, 2.41, 11.79], [-6.31, 1.21, 13.56], [-4.2, 4.85, 13.56], [0.0, 7.28, 15.27], [-6.31, 3.64, 15.27], [0.0, 2.43, 16.99], [2.1, 6.07, 16.99], [-6.31, 1.21, 18.71], [-4.2, 4.85, 18.71], [2.1, 3.64, 20.42], [-0.0, 7.28, 20.42], [0.0, 2.43, 22.14], [2.1, 6.07, 22.14], [0.0, 4.85, 23.85], [-6.31, 1.21, 23.85], [-6.24, 3.64, 25.68], [0.0, 7.27, 25.47], [2.09, 6.09, 27.04], [-0.17, 2.17, 27.97], [-0.02, 4.84, 28.69], [-6.3, 1.19, 29.31], [2.11, 4.17, 30.52], [0.7, 4.89, 43.52], [0.7, 6.51, 41.25], [0.69, 3.27, 39.02], [0.69, 4.89, 36.79], [0.69, 6.53, 34.58], [-0.68, 5.78, 32.3], [-2.1, 0.04, 43.52], [-2.11, 1.66, 41.25], [2.09, 5.7, 39.02], [-2.11, 0.04, 36.82], [-2.12, 1.67, 34.54], [-3.58, 0.84, 32.23], [-0.7, 2.47, 43.52], [-0.71, 4.08, 41.25], [-0.71, 0.85, 39.02], [-0.71, 2.47, 36.77], [-0.73, 4.08, 34.51], [-2.12, 3.19, 32.11], [-4.91, 4.89, 43.52], [3.5, 6.51, 41.25], [-4.91, 3.27, 39.02], [-4.91, 4.89, 36.79], [3.49, 6.53, 34.57], [2.09, 5.79, 32.29], [-7.71, 0.04, 43.52], [0.7, 1.66, 41.25], [-3.51, 5.7, 39.02], [-7.71, 0.04, 36.79], [0.69, 1.63, 34.48], [-0.65, 0.83, 32.2], [-6.31, 2.47, 43.52], [2.1, 4.08, 41.25], [-6.31, 0.85, 39.02], [-6.32, 2.46, 36.77], [2.09, 4.09, 34.57], [0.66, 3.28, 32.26], [-2.1, 4.89, 43.52], [-2.11, 6.51, 41.25], [-2.11, 3.27, 39.02], [-2.11, 4.89, 36.78], [-2.12, 6.54, 34.54], [-3.55, 5.77, 32.28], [-4.91, 0.04, 43.52], [-4.91, 1.66, 41.25], [-0.71, 5.7, 39.02], [-4.92, 0.04, 36.8], [-4.94, 1.64, 34.5], [-6.32, 0.9, 32.01], [-3.51, 2.47, 43.52], [-3.51, 4.08, 41.25], [-3.51, 0.85, 39.02], [-3.52, 2.47, 36.78], [-3.5, 4.08, 34.51], [-4.89, 3.27, 32.27]], "relaxed_positions_A": [[-2.09, 6.06, 6.88], [-4.19, 4.82, 8.25], [-2.1, 1.15, 8.27], [0.01, 0.04, 9.81], [-2.1, 3.71, 10.32], [-2.1, 6.01, 11.88], [-4.2, 2.41, 11.79], [-2.1, 1.21, 13.56], [0.0, 4.85, 13.56], [-4.2, 7.28, 15.27], [-2.1, 3.64, 15.27], [-4.2, 2.43, 16.99], [-2.1, 6.07, 16.99], [-2.1, 1.21, 18.71], [0.0, 4.85, 18.71], [-2.1, 3.64, 20.42], [4.2, 7.28, 20.42], [-4.2, 2.43, 22.14], [-2.1, 6.07, 22.14], [-4.2, 4.85, 23.85], [-2.1, 1.21, 23.85], [-2.16, 3.66, 25.55], [-4.22, 7.29, 25.48], [-2.06, 6.09, 27.11], [-4.22, 2.63, 27.42], [-4.23, 5.06, 28.74], [-2.12, 1.34, 30.13], [-2.08, 4.96, 30.54], [2.12, 6.06, 6.88], [0.01, 4.82, 8.25], [-6.3, 1.15, 8.27], [-4.2, 0.04, 9.81], [2.11, 3.71, 10.32], [2.1, 6.01, 11.88], [0.0, 2.41, 11.79], [-6.31, 1.21, 13.56], [-4.2, 4.85, 13.56], [0.0, 7.28, 15.27], [-6.31, 3.64, 15.27], [0.0, 2.43, 16.99], [2.1, 6.07, 16.99], [-6.31, 1.21, 18.71], [-4.2, 4.85, 18.71], [2.1, 3.64, 20.42], [0.0, 7.28, 20.42], [0.0, 2.43, 22.14], [2.1, 6.07, 22.14], [0.0, 4.85, 23.85], [-6.31, 1.21, 23.85], [-6.28, 3.61, 25.66], [-0.03, 7.29, 25.47], [2.12, 6.09, 26.96], [-0.15, 2.12, 28.18], [-0.03, 4.85, 28.7], [-6.26, 1.21, 29.42], [2.15, 4.08, 30.53], [0.73, 4.9, 43.55], [0.72, 6.52, 41.28], [0.72, 3.28, 39.05], [0.67, 4.87, 36.83], [0.67, 6.49, 34.62], [-0.7, 5.74, 32.35], [-2.08, 0.05, 43.55], [-2.08, 1.66, 41.28], [2.12, 5.71, 39.05], [-2.12, 0.03, 36.85], [-2.13, 1.64, 34.57], [-3.57, 0.8, 32.33], [-0.68, 2.47, 43.55], [-0.68, 4.09, 41.28], [-0.68, 0.85, 39.05], [-0.72, 2.44, 36.81], [-0.75, 4.05, 34.57], [-2.09, 3.17, 32.14], [-4.88, 4.9, 43.55], [3.53, 6.52, 41.28], [-4.88, 3.28, 39.05], [-4.93, 4.87, 36.84], [3.48, 6.5, 34.61], [2.08, 5.72, 32.33], [-7.68, 0.05, 43.55], [0.72, 1.66, 41.28], [-3.48, 5.71, 39.05], [-7.73, 0.03, 36.83], [0.67, 1.61, 34.54], [-0.66, 0.79, 32.25], [-6.28, 2.47, 43.55], [2.12, 4.09, 41.28], [-6.29, 0.85, 39.05], [-6.33, 2.44, 36.82], [2.07, 4.06, 34.63], [0.68, 3.27, 32.32], [-2.08, 4.9, 43.55], [-2.08, 6.52, 41.28], [-2.08, 3.28, 39.05], [-2.13, 4.87, 36.83], [-2.14, 6.51, 34.59], [-3.55, 5.71, 32.33], [-4.88, 0.05, 43.55], [-4.88, 1.66, 41.28], [-0.68, 5.71, 39.05], [-4.93, 0.02, 36.85], [-4.95, 1.61, 34.59], [-6.33, 0.88, 32.11], [-3.48, 2.47, 43.55], [-3.48, 4.09, 41.28], [-3.48, 0.85, 39.05], [-3.52, 2.45, 36.82], [-3.52, 4.06, 34.59], [-4.89, 3.24, 32.36]], "largest_force_eV_per_A": 0.025}, "notes_on_the_results": {"warnings": ["GeTe's bare levels, and so the dipole, are those of its partly filled plane, and may be far from a real surface's. So may the line-up, where the crystals hardly bond.", "The Fermi level has reached r²SCAN's own valence band, whose carriers hold it back, so the barriers are less sure. The edges are read just behind the relaxed atoms.", "A negative barrier's size isn't reliable, since the edges were corrected after the charge had settled, and the k-mesh misses the band's extremum. It means that there is little or no barrier, and that the other is about the gap.", "The joined cell has rearranged, moving an atom of Ge in GeTe by 1.3 Å, and another search could end elsewhere."]}, "run_times": ["structure search with the learned potential PET-MAD and D3 (110 atoms): 168 s on 16 vCPUs (AMD EPYC).", "r²SCAN+rVV10 potentials and edges of a bulk crystal in our DFT code (2 atoms): 3 s on 16 vCPUs (AMD EPYC).", "HSE06 band edges of a bulk crystal in our DFT code (2 atoms): 5 s on 16 vCPUs (AMD EPYC).", "r²SCAN+rVV10 relaxation of a slab in our DFT code, 3 runs (54 to 110 atoms): 50 to 184 s each on 16 vCPUs (AMD EPYC).", "r²SCAN+rVV10 single point of a slab in our DFT code (110 atoms): 356 s on 60 vCPUs (AMD EPYC).", "r²SCAN+rVV10 single point of a slab in our DFT code, 2 runs (54 to 56 atoms): 112 to 123 s each on 16 vCPUs (AMD EPYC)."]}